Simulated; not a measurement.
{"capacitor": "A film of polar (Pca2₁) Hf₀.₅Zr₀.₅O₂ (111), 6 cation planes thick, at the polar bulk's lattice, between Pt(111) electrodes, polarised upwards, with one O vacancy just under cation plane 6 (by its place in the cubic fluorite), on a site that is fourfold in the bulk", "model": "It's a periodic stack at 0 K, which starts as one domain with abrupt, coherent interfaces, though the search may move their outermost anions. One slab of the electrode joins the film's top to the next image's bottom, which shorts the capacitor. The cell's area is 45.3 Å², each plane has 4 of the film's cations, and the electrodes are strained onto it. The alloy is one ordered arrangement, with the same composition in every layer, so its gap can differ from a random alloy's. Unless a change is named, the film starts stoichiometric, with each face ending in a whole plane of O, one for each outermost cation. Its polar axis is at about 55° to its normal. Polarisation is counted from the cubic fluorite's, with every O kept between its two planes of cations.", "method": "Plane-wave PAW DFT in VASP 6.6.1 at 520 eV, with 4 irreducible k-points, Gaussian smearing of 0.15 eV and no spin. For each face the learned potential PET-MAD proposed structures, from a basin-hopping search of the registry and the outermost atoms' places, at one orientation of the electrode. Where it found several low ones, they were ranked by three DFT steps each, in a film of 4 cation planes whose middle was held as in the bulk. The whole stack's atoms and its third cell vector were then relaxed in r²SCAN+rVV10, with PET-MAD proposing the steps. Every other method is a single point on that structure. In that relaxed stack PET-MAD tried 2 anions to take. After three DFT steps its best starts had -1.89 eV (where the defect left its sort of site), -0.60 eV (from the unrelaxed site) (where the defect left its sort of site), -0.09 eV (where the defect left its sort of site) and 0.00 eV (from the unrelaxed site) over the one that was relaxed in r²SCAN+rVV10, as a neutral cell. The defect repeats every 45 Å² (2.2×10¹⁴ cm⁻²), with its nearest image 7.1 Å away. A defect can trade electrons with the electrodes, and a charged one is then a sheet of charge, which can cost more than a dilute one would. The O goes to O₂ at 0 K, with no zero-point energy or correction of the molecule's binding. Where atoms took each other's sites, the defect is given where it ended. The emptied site is carried with the cation planes beside it. The bands' shifts are those of the electrostatic potential at the cations. A barrier is the distance from the Fermi level to the film's band edge, extrapolated to its outermost cations along the straight line of the electrostatic potential at its middle's atoms, whose slope is the field. In a polar (001) fluorite that line is fitted with a tail from each face, which falls to 31% a plane, so its field is the one that the middle would have without the faces' distortions. r²SCAN+rVV10's edges are those of a crystal that repeats the film's middle, on a Γ-centred mesh and without spin–orbit coupling. A layer's offset is null where it lacks a fifth or more of the bulk's anions.", "known_errors": "These energies have no measured values to be checked against. Faces of nearly the same energy can have very different barriers, and the search can miss a lower one. Between HfO₂, Hf₀.₅Zr₀.₅O₂ and ZrO₂ on one electrode, beyond the usual shift between those films, 30% of the barriers differed by over 0.25 eV (14% of their mean), and the worst by 2.5 eV, which can reverse the change on switching. So such a difference may come from the face that was found, and not from the film or electrode.", "numerical_checks": "The relaxation took 7 DFT points, and left a largest force of 0.021 eV/Å. A single point with spin ended with no moment over 0.05 µB.", "doubts": ["Some of these results are doubtful; see the notes after them."], "the_film's_bulk": {"lattice": "stress-free", "atoms_in_its_cell": 12, "that_cell's_r²SCAN+rVV10_edges_A": [5.245, 5.035, 5.057], "angles_deg": [90.0, 90.0, 90.0], "gaps_eV": {"r²SCAN+rVV10": 4.59, "PBEsol": 4.03, "LDA": 3.97, "RPBE": 4.14, "TASK": 5.33, "HSE06": 5.75}, "the_polar_phase's_r²SCAN+rVV10_polarisation_across_the_film_uC_per_cm2": 31.9, "its_PBEsol_optical_permittivity": 5.31}, "the_electrodes": {"crystal": "fcc Pt", "face": "Pt(111)", "r²SCAN+rVV10_bulk_a_b_c_A": [3.935, 3.935, 3.935], "principal_strains_to_fit_the_film_percent": [-0.5, -3.1], "atomic_planes": 5, "atoms_in_its_first_plane": {"Pt": 7}}, "energy_to_make_it_eV": {"r²SCAN+rVV10": 5.15, "PBEsol": 4.68, "LDA": 5.14, "RPBE": 4.24, "the_methods_agree_in_sign": "yes", "PBEsol_on_a_finer_k-mesh": 4.67}, "without_the_defect": {"outcome": "It stays polar, with 100% of the bulk's polarisation across its middle.", "r²SCAN+rVV10_barriers_at_the_bottom_and_top_eV": {"for_electrons": [2.4, 2.41], "for_holes": [2.19, 2.18]}, "r²SCAN+rVV10_upward_field_MV_per_cm": 0.1}, "r²SCAN+rVV10_surroundings": {"the_emptied_site": {"height_above_the_bottom_cation_plane_A": 14.2, "its_nearest_atoms_before_A": "Hf 2.13; Hf 2.18; Zr 2.19; Zr 2.25; O 2.53; O 2.53; O 2.54; O 2.66", "and_after_A": "O 1.90; O 2.23; Hf 2.25; O 2.26; Zr 2.28; Zr 2.44; O 2.51; Hf 2.52"}, "electrons_that_the_electrode's_own_atoms_gain_at_the_bottom_and_top_by_Bader": [0.1, 0.73], "cation_planes_from_the_bottom": {"height_A": [0.0, 2.94, 5.9, 8.85, 11.78, 14.79], "cations'_offset_above_their_layer's_anions_A": [0.1, 0.14, 0.14, 0.13, 0.12, 0.45], "that_offset_in_the_bulk_A": [0.17, 0.17, 0.17, 0.17, 0.17, 0.17], "states_at_the_Fermi_level_per_eV_and_cation": [0.03, 0.0019, 0.00012, 0.00023, 0.0039, 0.064], "cations'_mean_Bader_charge_e": [2.62, 2.67, 2.67, 2.67, 2.66, 2.49], "that_offset_without_the_defect_A": [0.13, 0.17, 0.17, 0.17, 0.17, 0.23], "the_defect's_shift_of_the_bands_against_the_Fermi_level_eV": [-0.14, -0.24, -0.37, -0.49, -0.67, -0.26]}}, "r²SCAN+rVV10_structure": {"formula": "O47Hf12Zr12Pt35", "cell_A": [[-3.486, 6.227, 0.0], [-7.27, 0.0, 0.0], [-2.113, -2.174, 30.016]], "only_these_atoms_are_printed": "those within 4.5 Å of the defect", "the_emptied_site_x_y_z_A": [-5.38, 5.17, 14.2], "atoms_x_y_z_A": "O -0.73 0.30 10.54; O -4.57 3.45 10.79; O -6.97 5.96 10.97; Hf -3.60 1.74 11.65; Hf -5.19 5.12 11.69; Zr -7.34 1.89 11.84; Zr -8.74 5.01 11.92; O -6.85 4.00 12.51; O -3.39 4.93 12.68; O -1.87 0.77 12.85; O -4.31 2.44 13.35; O -8.04 5.81 13.87; O -6.93 2.01 13.98; O -8.97 3.28 14.04; Zr -3.49 3.99 14.65; Hf -7.28 4.09 14.75; Hf -5.26 1.19 14.84; Zr -1.39 1.23 14.91; O -3.46 6.01 14.96; O -5.39 3.60 15.27; O -3.36 1.82 15.44; Pt -7.37 5.41 17.20; Pt -2.66 4.52 17.37; Pt -1.25 0.07 17.46; Pt -5.31 3.67 17.48"}, "notes_on_the_results": {"doubts": ["In this stack, the bottom electrode's planes 1 and 2, counted from the film, slid over the next by up to 0.8 Å, out of its crystal's stacking.", "In this stack, the top electrode's planes 1 and 2, counted from the film, slid over the next by up to 0.8 Å, out of its crystal's stacking.", "In the capacitor that it's compared with, the bottom electrode's planes 1 and 2, counted from the film, slid over the next by up to 0.7 Å, out of its crystal's stacking.", "In the capacitor that it's compared with, the top electrode's planes 1 and 2, counted from the film, slid over the next by up to 0.7 Å, out of its crystal's stacking.", "At one face or both, the electrode's atoms moved by a median of up to 0.7 Å against the film, so the energy includes its sliding or rearranging."]}, "run_times": ["r²SCAN+rVV10 relaxation of the film's bulk crystal in VASP (12 atoms): 830 s on 32 vCPUs (AMD EPYC).", "r²SCAN+rVV10, PBEsol, LDA, RPBE, TASK band edges of the film's bulk crystal in VASP (12 atoms): 117 s on 32 vCPUs (AMD EPYC).", "HSE06 band edges of the film's bulk crystal in VASP (12 atoms): 3,415 s on 32 vCPUs (AMD EPYC).", "r²SCAN+rVV10 Berry phases and PBEsol optical permittivity of the film's bulk crystal in VASP (12 atoms): 938 s on 32 vCPUs (AMD EPYC).", "r²SCAN+rVV10 relaxation of an electrode's bulk crystal in VASP (4 atoms): 309 s on 16 vCPUs (AMD EPYC).", "r²SCAN+rVV10 relaxation and single points of a molecule in VASP (2 atoms): 313 s on 16 vCPUs (AMD EPYC).", "search for an interface's structure with the learned potential PET-MAD, 2 runs (71 atoms): 346 to 408 s each on 32 vCPUs (AMD EPYC, Intel Xeon).", "first relaxation of a capacitor with the learned potential PET-MAD, 4 runs (83 to 107 atoms): 16 to 18 s each on 8 vCPUs (AMD EPYC).", "r²SCAN+rVV10 relaxation of a capacitor in VASP, with steps from PET-MAD, 13 runs (83 to 107 atoms): 1,013 to 4,377 s each on 32 vCPUs (AMD EPYC, Intel Xeon).", "search for a defect's site with the learned potential PET-MAD, 2 runs (107 atoms): 219 to 230 s each on 32 vCPUs (AMD EPYC, Intel Xeon).", "r²SCAN+rVV10 single point of a capacitor in VASP, with Bader charges by critic2, 2 runs (106 to 107 atoms): 837 to 859 s each on 32 vCPUs (AMD EPYC, Intel Xeon).", "PBEsol, LDA, RPBE single points of a capacitor in VASP, 2 runs (106 to 107 atoms): 1,031 to 1,374 s each on 32 vCPUs (AMD EPYC).", "PBEsol single point of a capacitor in VASP, 2 runs (106 to 107 atoms): 1,049 to 1,628 s each on 32 vCPUs (Intel Xeon).", "r²SCAN+rVV10 single point of a capacitor with spin in VASP, 2 runs (106 to 107 atoms): 1,957 to 2,291 s each on 32 vCPUs (AMD EPYC).", "TASK single point of a capacitor in VASP (107 atoms): 1,055 s on 32 vCPUs (AMD EPYC).", "r²SCAN+rVV10 band edges and Berry phase of a crystal that repeats the film's middle in VASP (12 atoms): 81 s on 32 vCPUs (AMD EPYC)."]}